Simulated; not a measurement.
{"formula": "Fr2Be3S4", "space_group": "Ibam", "property": "effective masses", "method": {"name": "r²SCAN without spin–orbit coupling or phonons, as the bare bands' conductivity masses, averaged over each edge's carriers at 300 K", "program": "The DFT code and BoltzTraP2 26.3.1", "known_error": "In our tests against HSE06 with spin–orbit coupling, r²SCAN's mean masses were 8% off for the electrons of 12 semiconductors and 13% off for the holes of nine, which were mostly too light."}, "notes": ["A carrier's mass is the harmonic mean over directions.", "The distance to the next band is the least at one k-point, among the states within 0.1 eV of the edge.", "Spin–orbit coupling on its heavy atoms can change the masses markedly.", "Coordinates of k are in the reciprocal axes of the conventional cell.", "The remaining notes are on the crystal's structure and ground state.", "Nearly all the compounds of Fr from which the hull is built are copies of like elements' compounds, so a missing competing phase is likelier than usual.", "The gap in r²SCAN is typically 20 to 30% too narrow, by our tests."], "values": {"electron_mass_mₑ": 0.48, "electron_masses_by_direction_mₑ": {"along b": 0.44, "along a": 0.44, "along c": 0.59}, "electron_density_of_states_mass_mₑ": 0.48, "effective_density_of_conduction_states_at_300_K_per_cm3": 8.4e+18, "conduction_bottom_at": "zone-boundary point k = (0, 0, 1)", "distance_to_the_next_conduction_band_eV": 0.56, "hole_mass_mₑ": 2.6, "hole_masses_by_direction_mₑ": {"along b": 2.1, "along a": 2.4, "along c": 3.8}, "hole_density_of_states_mass_mₑ": 2.9, "effective_density_of_valence_states_at_300_K_per_cm3": 1.2e+20, "valence_top_at": "Γ", "distance_to_the_next_valence_band_eV": 0.0}, "structure": {"cell": {"a": 5.408, "b": 10.66, "c": 14.108}, "sites": [["Fr", "8j", 0.2398, 0.3772, 0], ["Be", "4a", 0, 0, 0.25], ["Be", "8g", 0, 0.2646, 0.25], ["S", "16k", 0.2228, 0.1336, 0.1715]], "relaxed_in": "r²SCAN", "starting_structure": "a guess, made by putting other elements into another crystal's structure, with its cell estimated from like compounds, by learned potentials and a fit to DFT's volumes"}, "ground_state": {"method": "r²SCAN", "program": "dft", "energy_above_hull_meV_per_atom": 0, "magnetic_order": "none"}, "run_times": {"this_property": ["r²SCAN single point with band energies, 6 runs (18 atoms, 45 k-points): from 8 s (bands at 47 k-points) to 80 s (bands at 320 k-points) on 16 vCPUs, summing to 4.0 min.", "BoltzTraP2, band interpolation and Boltzmann transport (18 atoms, 6 bands, 481 irreducible k-points): 11 s on 4 vCPUs (AMD EPYC).", "Together these used 65 vCPU-minutes."]}}